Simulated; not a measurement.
{"series": "incorporation of an adatom, as the crystal changes (dopant: Te; face: (001)-2×1; cover: none)", "what_changes": "the crystal", "about": "These values are gathered from the members' own records, and the series may have further members that aren't given here. A pair of members is compared in the methods that have both. The methods disagree on it if two put it in opposite orders, each by more than any stated margin, and it's otherwise too close to tell if one is within that margin. Signs are counted likewise. A percentage is null where the mean size is within the margin. Agreement between methods doesn't show that they're right.", "quantities": [{"quantity": "the incorporation energy, in eV", "methods_and_checks": ["Plane-wave PAW DFT on slabs in the DFT code, with no zero-point terms. A learned potential proposed the structures, r²SCAN+rVV10 converged them, and any other method is a single point on those. This sort of energy hasn't been checked against measurements. RPBE has no dispersion term, so can put a state that dispersion binds, as it does a large adsorbed molecule, far too high. The methods' agreement is therefore also counted without it."], "members": [{"member": "Ge", "r²SCAN+rVV10": -0.11, "HSE06-D3(BJ)": -0.14, "rev-vdW-DF2": -0.33, "RPBE": -0.21}, {"member": "Si", "r²SCAN+rVV10": 0.42, "HSE06-D3(BJ)": 0.4, "rev-vdW-DF2": 0.32, "RPBE": 0.48}], "agreement": {"margin": 0.03, "all methods but RPBE": {"on_each_member's_sign": {"agree": 2, "disagree": 0}, "on_each_pair's_order": {"agree": 1, "disagree": 0}}, "all methods": {"on_each_member's_sign": {"agree": 2, "disagree": 0}, "on_each_pair's_order": {"agree": 1, "disagree": 0}}, "HSE06-D3(BJ) against r²SCAN+rVV10": {"on_each_member's_sign": {"agree": 2, "disagree": 0}, "on_each_pair's_order": {"agree": 1, "disagree": 0}, "mean_difference": -0.025, "mean_absolute_difference_as_percent_of_the_mean_size": 9.4, "mean_absolute_difference_in_changes_between_members_as_percent_of_their_mean_size": 1.9}, "rev-vdW-DF2 against r²SCAN+rVV10": {"on_each_member's_sign": {"agree": 2, "disagree": 0}, "on_each_pair's_order": {"agree": 1, "disagree": 0}, "mean_difference": -0.16, "mean_absolute_difference_as_percent_of_the_mean_size": 60.4, "mean_absolute_difference_in_changes_between_members_as_percent_of_their_mean_size": 22.6}, "RPBE against r²SCAN+rVV10": {"on_each_member's_sign": {"agree": 2, "disagree": 0}, "on_each_pair's_order": {"agree": 1, "disagree": 0}, "mean_difference": -0.02, "mean_absolute_difference_as_percent_of_the_mean_size": 30.2, "mean_absolute_difference_in_changes_between_members_as_percent_of_their_mean_size": 30.2}}}]}